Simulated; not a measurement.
{"formula": "MgSb2Se4", "space_group": "C2/m", "property": "Bader charges", "method": {"name": "r²SCAN+rVV10, with Bader's analysis of the density", "program": "our DFT code", "known_error": "In our tests on over 100 crystals, our DFT code's and VASP's mean charges of an element differed by 0.01 e in the median, and by about 0.3 e at most, in perchlorates, where our DFT code's match a calculation with all the electrons."}, "notes": ["Sites are numbered by element in the order of the structure's list, and are given only where an element's atoms differ by 0.05 e or more.", "A Bader charge is not an oxidation state: in a salt it's usually smaller, and in an alloy it also counts how the atoms share the space.", "Our own script averages the atoms' charges, and gives any maximum of the density on a bond between two like atoms of a non-metal or metalloid to those atoms.", "The values leave out spin–orbit coupling.", "The remaining notes are on the crystal's structure and ground state.", "Without spin–orbit coupling, a narrow gap in r²SCAN+rVV10 of a compound of Sb, Te, Hg or Tl can be too wide as well as too narrow."], "values": {"mean_charges_e": {"Mg": 1.67, "Sb": 1.02, "Se": -0.93}, "charges_of_unlike_sites_e": {"Se1": -0.83, "Se2": -1.03}, "mean_basin_volumes_Å3": {"Mg": 6.1, "Sb": 24.8, "Se": 34.9}}, "structure": {"cell": {"a": 13.222, "b": 3.961, "c": 7.781, "beta": 103.13}, "sites": [["Mg", "2a", 0, 0, 0], ["Sb", "4i", 0.2646, 0, 0.7604], ["Se", "4i", 0.1194, 0, 0.3365], ["Se", "4i", 0.3784, 0, 0.0831]], "relaxed_in": "r²SCAN+rVV10", "starting_structure": "a guess, made by putting other elements into another crystal's structure, and relaxing or resizing it with learned potentials"}, "ground_state": {"method": "r²SCAN+rVV10", "program": "our DFT code", "energy_above_hull_meV_per_atom": 9, "magnetic_order": "none"}, "run_times": {"this_property": ["Our DFT code, r²SCAN+rVV10 single point with Bader charges (7 atoms, 200 k-points): 22 s on 4 vCPUs (AMD EPYC)."]}}